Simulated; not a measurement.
{"formula": "CaLa3Co8P8", "space_group": "P4/mmm", "property": "Bader charges", "method": {"name": "r²SCAN, with Bader's analysis of the density", "program": "our DFT code", "known_error": "In our tests on over 100 crystals, our DFT code's and VASP's mean charges of an element differed by 0.01 e in the median, and by about 0.3 e at most, in perchlorates, where our DFT code's match a calculation with all the electrons."}, "notes": ["Sites are numbered by element in the order of the structure's list, and are given only where an element's atoms differ by 0.05 e or more.", "A Bader charge is not an oxidation state: in a salt it's usually smaller, and in an alloy it also counts how the atoms share the space.", "Our own script averages the atoms' charges, and gives any maximum of the density on a bond between two like atoms of a non-metal or metalloid to those atoms.", "Electrons between the atoms, as in an electride, count as an atom's unless the density has a maximum there.", "The remaining notes are on the crystal's structure and ground state.", "r²SCAN can give a metal moments that are too large, or that the real one lacks, and can choose the wrong order."], "caution": "The crystal's structure or ground state is in some doubt; see the notes after the results.", "values": {"mean_charges_e": {"Ca": 1.38, "La": 1.55, "Co": 0.08, "P": -0.83}, "charges_of_unlike_sites_e": {"P1": -0.87, "P2": -0.87, "P3": -0.73, "P4": -0.86}, "mean_basin_volumes_Å3": {"Ca": 12.0, "La": 20.9, "Co": 11.5, "P": 17.9}}, "structure": {"cell": {"a": 3.818, "c": 21.24}, "sites": [["Ca", "1a", 0, 0, 0], ["La", "1b", 0, 0, 0.5], ["La", "2h", 0.5, 0.5, 0.2427], ["Co", "4i", 0, 0.5, 0.113], ["Co", "4i", 0, 0.5, 0.3711], ["P", "2g", 0, 0, 0.1649], ["P", "2g", 0, 0, 0.3192], ["P", "2h", 0.5, 0.5, 0.0611], ["P", "2h", 0.5, 0.5, 0.4228]], "relaxed_in": "r²SCAN", "starting_structure": "a guess, made by putting other elements into another crystal's structure, and relaxing or resizing it with learned potentials"}, "ground_state": {"method": "r²SCAN", "program": "our DFT code", "energy_above_hull_meV_per_atom": 0, "magnetic_order": "ferrimagnetic", "kind_of_order_is_decided_in_this_method": false}, "notes_on_the_results": {"notes": ["The remaining notes are on the crystal's structure and ground state.", "The magnetic order is undecided, since the lowest states are too close to rank with confidence."]}, "run_times": {"this_property": ["Our DFT code, r²SCAN single point with Bader charges (20 atoms, 392 k-points, spin-polarised): 2.4 min on 16 vCPUs (AMD EPYC)."]}}